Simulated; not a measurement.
{"property": "wetting of a surface by a metal: the energies of its first pseudomorphic layers", "metal": "Ti", "substrate": "Ir(100)", "series": ["Whole layers on Ir(100), by the metal", "Whole layers of Ti, by the substrate"], "slab": "The slab was cut from the bulk crystal, and its lowest 2 atoms are held. Its cell has 9 atoms.", "method": "Plane-wave PAW DFT, with a dipole correction, a 18×18 k-mesh shifted off Γ and 0.15 eV of Gaussian smearing, from which the energies are extrapolated to none. r²SCAN+rVV10 (cutoff 570 eV) chose the structures. PBEsol (420 eV), rev-vdW-DF2 (420 eV) and RPBE (420 eV) relaxed those again wherever they give a value, with no wider search. Each of these has its own lattice constant. In the DFT code each final energy had a search for lower electronic states with collinear spins, which doesn't try every magnetic order. There is no spin–orbit, zero-point or thermal term, and no vibrations were calculated. The free atom is in each method's lowest state, which needn't be the real atom's.", "search": "Each layer has one atom in the face's smallest cell. It was relaxed from each deep hollow of the best stack so far. Each method then relaxed the best again from a shifted start with no symmetry, while the other places may be saddles. The buried layer began as the first, with its atom and the substrate's top one swapped. The face's smallest cell allows nothing with a longer period, such as a slightly denser or looser layer, a dislocation, a ripple, or an alloy or antiferromagnetic order within a layer, any of which could lie lower. The clean face is unreconstructed too, which favours wetting where the real one reconstructs.", "definitions": "A layer's energy is the best stack's with it less the best without it, for each atom, over the unstrained bulk metal. If the first is negative, a whole layer is lower than large islands on this bare surface, so the metal wets it in equilibrium. If it's positive, this pseudomorphic layer alone doesn't wet.", "known_errors": "This method missed our own mark against measurements. In r²SCAN+rVV10 the first layer's sign gave the observed growth in 29 of 35 pairs, and wrongly said 'wets' in 1 and 'does not wet' in 5, while guessing that metals alone are wetted gets 29. Most of the latter misses are cobalt's. Real growth needn't be in equilibrium, and no nitride or carbide was among those pairs. On twelve of their own faces, metals' layers, which should be zero, were within 0.04 eV of it (about 1% of their cohesive energies). The smallest cell can hold a layer that isn't stable. Growing a stack layer by layer can miss a lower one. ", "layers'_energies_over_the_bulk_metal_eV": {"layer 1": {"r²SCAN+rVV10": -1.28, "PBEsol": -1.1, "rev-vdW-DF2": -1.07, "RPBE": -0.96}, "layer 2": {"r²SCAN+rVV10": 0.02, "PBEsol": -0.04, "rev-vdW-DF2": -0.06, "RPBE": 0.0}, "layer 3": {"r²SCAN+rVV10": -0.05, "PBEsol": 0.0, "rev-vdW-DF2": 0.0, "RPBE": 0.0}}, "agreement_on_the_sign": {"layer 1": "all 4 methods agree", "layer 2": "too close to tell, as a value is within 0.04 eV of zero", "layer 3": "too close to tell, as a value is within 0.04 eV of zero"}, "first_layer's_change_of_the_surface_energy_J_per_m2": {"r²SCAN+rVV10": -2.79, "PBEsol": -2.4, "rev-vdW-DF2": -2.3, "RPBE": -2.03}, "first_layer's_binding_against_free_atoms_eV": {"r²SCAN+rVV10": 6.16, "PBEsol": 6.92, "rev-vdW-DF2": 6.45, "RPBE": 5.77}, "first_layer_buried_under_the_substrate's_top_layer_over_lying_on_it_eV": {"r²SCAN+rVV10": -0.81, "PBEsol": -0.82, "rev-vdW-DF2": -0.92, "RPBE": -0.94}, "free_atom's_unpaired_electrons": {"r²SCAN+rVV10": 4.0, "PBEsol": 4.0, "rev-vdW-DF2": 3.5, "RPBE": 3.7}, "bulk_metal_cohesive_energy_eV": {"r²SCAN+rVV10": 4.88, "PBEsol": 5.82, "rev-vdW-DF2": 5.38, "RPBE": 4.81}, "in_r²SCAN+rVV10": {"surface_cell_ang": [[2.711, 0.0], [0.0, 2.711]], "bulk_metal": "hcp, with a = 2.928 Å and c = 4.625 Å", "principal_strains_of_the_layers_percent": {"against fcc (100) at the same volume per atom": [-6.4, -6.4]}, "clean_slab": {"work_function_eV": 5.73}, "with 1 layer": {"neighbours_beneath_from_the_first_layer_up": ["4 Ir at 2.64 Å, and straight above Ir at a depth of 3.81 Å"], "bader_charges_from_the_first_layer_up_e": [0.86], "Hirshfeld_moments_from_the_first_layer_up_muB": [1.54], "top_layer's_d_band_centre_within_-10_to_8_eV_of_the_Fermi_level_eV": 0.96, "work_function_eV": 3.8, "atoms_ang": ["Ir 0.000 0.000 2.000", "Ir 1.356 1.356 3.917", "Ir 0.000 0.000 5.830", "Ir 1.356 1.356 7.759", "Ir 0.000 0.000 9.668", "Ir 1.356 1.356 11.587", "Ir 0.000 0.000 13.517", "Ir 1.356 1.356 15.396", "Ir 0.000 0.000 17.391", "Ti 1.356 1.356 19.202"]}, "with 2 layers": {"neighbours_beneath_from_the_first_layer_up": ["4 Ir at 2.78 Å, and straight above Ir at a depth of 3.92 Å", "4 Ti at 2.87 Å, and straight above Ir at a depth of 4.15 Å"], "Hirshfeld_moments_from_the_first_layer_up_muB": [0.52, -1.18], "top_layer's_d_band_centre_within_-10_to_8_eV_of_the_Fermi_level_eV": 1.48, "work_function_eV": 4.28, "atoms_ang": ["Ir 0.000 0.000 2.000", "Ir 1.356 1.356 3.917", "Ir 0.000 0.000 5.830", "Ir 1.355 1.355 7.759", "Ir 0.000 0.000 9.666", "Ir 1.355 1.355 11.584", "Ir 0.000 0.000 13.510", "Ir 1.355 1.355 15.416", "Ir 0.000 0.000 17.326", "Ti 1.355 1.355 19.338", "Ti 2.711 2.711 21.472"]}, "with 3 layers": {"neighbours_beneath_from_the_first_layer_up": ["4 Ir at 2.71 Å, and straight above Ir at a depth of 3.85 Å", "3 Ti at 3.13 Å and 1 Ti at 3.14 Å, and straight above Ir at a depth of 4.39 Å", "4 Ti at 2.81 Å, and straight above Ti at a depth of 4.54 Å"], "Hirshfeld_moments_from_the_first_layer_up_muB": [-0.73, 0.42, -1.2], "top_layer's_d_band_centre_within_-10_to_8_eV_of_the_Fermi_level_eV": 1.34, "work_function_eV": 4.22, "atoms_ang": ["Ir 0.000 0.000 2.000", "Ir 1.356 1.356 3.917", "Ir 0.001 0.001 5.830", "Ir 1.358 1.358 7.759", "Ir 0.003 0.003 9.667", "Ir 1.360 1.360 11.586", "Ir 0.005 0.005 13.511", "Ir 1.361 1.361 15.406", "Ir 0.005 0.005 17.350", "Ti 1.360 1.360 19.260", "Ti 2.712 2.712 21.740", "Ti 4.067 4.067 23.799"]}, "with the buried layer": {"top_atoms_ang": ["Ir 0.000 0.000 13.500", "Ir 1.356 1.356 15.421", "Ti 0.000 0.000 17.405", "Ir 1.356 1.356 19.154"]}}, "run_times": ["r²SCAN+rVV10 relaxation of a bulk metal in the DFT code, 2 runs (1 to 2 atoms): 12 to 18 s each on 8 vCPUs (AMD EPYC).", "r²SCAN+rVV10 relaxation of a clean slab (9 atoms): 123 s on 16 vCPUs (AMD EPYC).", "r²SCAN+rVV10 relaxation of whole layers, with the search for lower states, in the DFT code, 5 runs (10 to 12 atoms): 337 to 1,042 s each on 8 vCPUs (AMD EPYC).", "r²SCAN+rVV10 relaxation of whole layers from a shifted start, with no symmetry, in the DFT code, 8 runs (10 to 12 atoms): 212 to 422 s each on 8 vCPUs (AMD EPYC).", "PBEsol relaxation of a bulk metal in the DFT code, 2 runs (1 to 2 atoms): 8 to 9 s each on 8 vCPUs (AMD EPYC).", "PBEsol relaxation of a clean slab (9 atoms): 9 s on 16 vCPUs (AMD EPYC).", "PBEsol relaxation of whole layers, with the search for lower states, in the DFT code, 4 runs (10 to 12 atoms): 92 to 327 s each on 8 vCPUs (AMD EPYC).", "PBEsol relaxation of whole layers from a shifted start, with no symmetry, in the DFT code, 4 runs (10 to 12 atoms): 59 to 231 s each on 8 vCPUs (AMD EPYC).", "rev-vdW-DF2 relaxation of a bulk metal in the DFT code, 2 runs (1 to 2 atoms): 7 to 9 s each on 8 vCPUs (AMD EPYC).", "rev-vdW-DF2 relaxation of a clean slab (9 atoms): 11 s on 16 vCPUs (AMD EPYC).", "rev-vdW-DF2 relaxation of whole layers, with the search for lower states, in the DFT code, 4 runs (10 to 12 atoms): 53 to 280 s each on 8 vCPUs (AMD EPYC).", "rev-vdW-DF2 relaxation of whole layers from a shifted start, with no symmetry, in the DFT code, 4 runs (10 to 12 atoms): 54 to 191 s each on 8 vCPUs (AMD EPYC).", "RPBE relaxation of a bulk metal in the DFT code, 2 runs (1 to 2 atoms): 9 s each on 8 vCPUs (AMD EPYC).", "RPBE relaxation of a clean slab (9 atoms): 9 s on 16 vCPUs (AMD EPYC).", "RPBE relaxation of whole layers, with the search for lower states, in the DFT code, 4 runs (10 to 12 atoms): 117 to 185 s each on 8 vCPUs (AMD EPYC).", "RPBE relaxation of whole layers from a shifted start, with no symmetry, in the DFT code, 4 runs (10 to 12 atoms): 73 to 137 s each on 8 vCPUs (AMD EPYC).", "r²SCAN+rVV10 single point of a clean slab, with the search for lower states, in the DFT code (9 atoms): 98 s on 16 vCPUs (AMD EPYC).", "r²SCAN+rVV10 states of a free atom in the DFT code (1 atoms): 54 s on 8 vCPUs (AMD EPYC).", "PBEsol single point of a clean slab, with the search for lower states, in the DFT code (9 atoms): 37 s on 16 vCPUs (AMD EPYC).", "PBEsol states of a free atom in the DFT code (1 atoms): 24 s on 8 vCPUs (AMD EPYC).", "rev-vdW-DF2 single point of a clean slab, with the search for lower states, in the DFT code (9 atoms): 44 s on 16 vCPUs (AMD EPYC).", "rev-vdW-DF2 states of a free atom in the DFT code (1 atoms): 72 s on 8 vCPUs (AMD EPYC).", "RPBE single point of a clean slab, with the search for lower states, in the DFT code (9 atoms): 42 s on 16 vCPUs (AMD EPYC).", "RPBE states of a free atom in the DFT code (1 atoms): 65 s on 8 vCPUs (AMD EPYC)."]}